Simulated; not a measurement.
{"material": "F-43m AlP(110) on Pnma LaScO₃(100)", "family": "junctions of semiconductors and insulators", "design": {"substrate": "LaScO3", "film": "AlP", "fit": 1}, "method": "One abrupt interface between two stoichiometric slabs in vacuum, at 0 K, with the film strained to the substrate. Indices are on the axes of each space group's standard setting. Each crystal was relaxed beforehand in r²SCAN+rVV10 in VASP. The learned potential PET-MAD ranked its faces and endings, and with D3 chose the arrangement, and but for magnetic metals and some other magnets set the film's thinning and inner displacements and each slab's far face, which DFT holds as they are. r²SCAN+rVV10 in our DFT code (PAW, 480 eV, dipole correction) relaxed up to 6 Å on each side of the interface, and the same atoms of each slab alone, for up to three pairs of endings. The values are those of the pair with the highest work of separation less the cost of its two cuts, which is the potential's less what the bare slabs gain in DFT. Band edges are those of the unstrained bulk crystals in HSE06, plus any spin–orbit shift from r²SCAN in VASP, lined up by the atoms' potentials in each slab's middle, and followed to the interface along any field there.", "check_against_measurements": {"summary": "The valence offsets were compared with published measurements on 103 pairs, whatever face was measured, and the conduction offsets on 40, many of them derived from measured gaps. They were 0.91 and 0.93 eV off (root mean square). Half of the valence offsets were within 0.38 eV, but 19 missed by over 1 eV, and the worst by 3.9 eV. Sorted afterwards, those with a face that is said to be made neutral by a partly filled plane, or with a warning of a field, did no better than predicting no change, and those with a gap of over 6 eV were about 1.2 eV off. The work and the dipole are unchecked. About a fifth of the library was added after this comparison: most of its magnets, ordered alloys and semimetals, every crystal of over 24 atoms, and those with Pr, Nd or a noble gas.", "properties": {"valence offset": {"bar": "missed, with a mean error in a change of 0.92 eV, against a bar of 0.35 and 1.76 for predicting no change", "least_change_taken_as_resolved": "0.95 eV"}, "conduction offset": {"bar": "missed, with a mean error in a change of 0.70 eV, against a bar of 0.35 and 1.42 for predicting no change", "least_change_taken_as_resolved": "0.95 eV"}}}, "known_limit": "Our DFT code often warns that a k-mesh, which is shifted off Γ, lacks the crystal's symmetry. For 107 bulk crystals with that warning, the HSE06 gaps were within 0.1 eV of VASP's. Its effect on the slabs is untested.", "warnings": ["Nothing tests how far the two crystals would react in time, or whether this interface could be grown. Other faces, endings or oxygen contents can give very different values."], "substrate": {"formula": "LaScO3", "space_group": "Pnma", "lattice_lengths_A": [5.786, 8.083, 5.672], "face": "(100)", "cells_in_the_ending": 1, "outer_planes_before_relaxing": "O₂, LaSc₂O at 1.1 Å, LaO at 1.4 Å, O₂ at 2.4 Å", "on_the_relaxed_bare_face": "each element's outermost atom lies at a depth of 0.0 Å for O, 0.7 Å for La and 0.9 Å for Sc", "hse06_gap_eV": 5.84, "r2scan_rvv10_gap_without_spin_orbit_coupling_eV": 4.51, "spin_orbit_coupling_included": true, "bare_ionisation_energy_eV": 6.97, "bare_electron_affinity_eV": 1.13}, "film": {"formula": "AlP", "space_group": "F-43m", "lattice_lengths_A": [5.464, 5.464, 5.464], "face": "(110)", "cells_in_the_ending": 1, "outer_planes_before_relaxing": "AlP, AlP at 1.9 Å", "on_the_relaxed_bare_face": "each element's outermost atom lies at a depth of 0.0 Å for P and 0.6 Å for Al", "note": "The lattice lengths are the unstrained crystal's, and the bare levels the strained film's.", "hse06_gap_eV": 2.27, "r2scan_rvv10_gap_without_spin_orbit_coupling_eV": 1.86, "spin_orbit_coupling_included": false, "bare_ionisation_energy_eV": 6.51, "bare_electron_affinity_eV": 4.24}, "fit": "2 cells of AlP(110) on 1 of LaScO₃(100), with [001] along [001], in 45.8 Å² and 110 atoms; the film is strained by +4.6% and +3.8% in the plane and −1.9% along its normal", "values": {"valence_offset_eV": 2.36, "conduction_offset_eV": -1.22, "work_of_separation_J_per_m2": 2.01, "shortest_distance_across_A": 1.79, "interface_dipole_eV": 1.9, "alignment": "straddling (type I), with the lower conduction edge in AlP and the higher valence edge in AlP"}, "standard_errors": {}, "definitions": {"valence_offset_eV": "The film's valence edge less the substrate's.", "conduction_offset_eV": "The film's conduction edge less the substrate's.", "work_of_separation_J_per_m2": "The energy to part the interface into two relaxed slabs, with the film still strained.", "shortest_distance_across_A": "The shortest distance between an atom of the substrate and one of the film.", "interface_dipole_eV": "How far joining raises the film's levels against the substrate's, from where a common vacuum level puts them."}, "search": ["the learned potential PET-MAD, with D3's dispersion, relaxed 32 placings, and has a work of separation of 2.08 J/m² for this one", "LaScO₃ ends, before relaxing and in one cell of its face, in O₂, LaSc₂O at 1.1 Å, LaO at 1.4 Å, O₂ at 2.4 Å", "AlP ends, before relaxing and in one cell of its face, in AlP, AlP at 1.9 Å"], "other_endings": [], "bonding": "shortest distance across 1.79 Å (Al–O, the film's atom first); contacts within 1.17 times their covalent radii and 0.7 Å of both atoms' shortest: Al–O 4.4 per nm² at 1.79 Å, P–La 4.4 per nm² at 2.92–3.04 Å", "structure": {"cell_A": [[5.672, 0.0, 0.0], [0.0, 8.083, 0.0], [0.0, 0.0, 51.2]], "symbols": "O O La O Sc Sc O La O O O O La O Sc Sc O La O O O O La O Sc Sc O La O O O O La O Sc Sc O La O O O O La O Sc Sc O La O O O O La O Sc Sc O La O O O O La O Sc Sc O La O O Al P Al P Al P Al P Al P Al P Al P Al P Al P Al P Al P Al P Al P Al P Al P Al P Al P Al P Al P Al P", "substrate_atoms": 70, "positions_from_the_learned_potential_A": [[3.72, 3.93, 6.66], [3.72, 0.12, 6.66], [2.95, 6.07, 7.38], [0.51, 2.02, 7.29], [5.5, 0.1, 7.6], [5.5, 3.95, 7.6], [5.27, 6.06, 7.68], [2.81, 2.03, 7.69], [1.64, 4.44, 8.7], [1.64, 7.68, 8.7], [4.56, 3.64, 9.31], [4.56, 0.4, 9.31], [0.1, 6.06, 10.14], [2.28, 2.02, 10.21], [2.81, 0.01, 10.4], [2.81, 4.03, 10.4], [3.38, 6.06, 10.53], [5.62, 2.02, 10.71], [1.16, 4.47, 11.6], [1.16, 7.66, 11.6], [3.99, 3.61, 12.13], [3.99, 0.43, 12.13], [2.77, 6.06, 13.06], [0.56, 2.02, 13.12], [0.0, 0.0, 13.31], [0.0, 4.04, 13.31], [5.11, 6.06, 13.5], [2.9, 2.02, 13.57], [1.68, 4.47, 14.49], [1.68, 7.66, 14.49], [4.52, 3.61, 15.03], [4.52, 0.43, 15.03], [0.06, 6.06, 15.95], [2.27, 2.02, 16.02], [2.84, 0.0, 16.21], [2.84, 4.04, 16.21], [3.4, 6.06, 16.39], [5.61, 2.02, 16.46], [1.16, 4.47, 17.39], [1.16, 7.66, 17.39], [3.99, 3.61, 17.92], [3.99, 0.43, 17.92], [2.77, 6.06, 18.84], [0.56, 2.02, 18.91], [0.0, 0.0, 19.1], [0.0, 4.04, 19.1], [5.11, 6.06, 19.29], [2.9, 2.02, 19.35], [1.68, 4.47, 20.28], [1.68, 7.66, 20.28], [4.51, 3.62, 20.79], [4.51, 0.42, 20.8], [0.04, 6.06, 21.83], [2.36, 2.02, 21.87], [2.85, 8.06, 21.94], [2.85, 4.06, 21.94], [3.34, 6.06, 22.14], [5.63, 2.02, 22.17], [1.16, 4.32, 23.13], [1.16, 7.8, 23.13], [3.96, 3.73, 23.72], [3.96, 0.3, 23.73], [2.87, 6.06, 24.59], [0.36, 2.02, 24.53], [0.03, 8.02, 24.81], [0.03, 4.1, 24.81], [5.27, 6.06, 24.48], [2.68, 2.02, 24.73], [1.79, 4.18, 25.89], [1.79, 7.94, 25.89], [0.05, 2.01, 43.98], [1.13, 8.07, 44.54], [2.49, 8.07, 42.6], [3.86, 2.01, 42.55], [5.33, 2.01, 40.63], [1.05, 8.07, 40.66], [2.48, 8.07, 38.75], [3.86, 2.01, 38.75], [5.32, 2.01, 36.86], [1.02, 8.07, 36.86], [2.48, 8.07, 34.96], [3.86, 2.01, 34.96], [5.32, 2.01, 33.07], [1.02, 8.07, 33.07], [2.48, 8.08, 31.18], [3.87, 2.01, 31.17], [5.32, 2.02, 29.27], [1.01, 0.0, 29.3], [2.55, 8.03, 27.5], [3.89, 2.02, 27.39], [0.05, 6.05, 43.98], [1.13, 4.03, 44.54], [2.49, 4.03, 42.6], [3.86, 6.05, 42.55], [5.33, 6.05, 40.63], [1.05, 4.03, 40.66], [2.48, 4.03, 38.75], [3.86, 6.05, 38.75], [5.32, 6.05, 36.86], [1.02, 4.03, 36.86], [2.48, 4.03, 34.96], [3.86, 6.05, 34.96], [5.32, 6.05, 33.07], [1.02, 4.03, 33.07], [2.49, 4.03, 31.18], [3.86, 6.05, 31.19], [5.34, 6.06, 29.3], [1.01, 4.04, 29.29], [2.55, 4.1, 27.5], [3.94, 6.07, 27.44]], "relaxed_positions_A": [[3.72, 3.93, 6.66], [3.72, 0.12, 6.66], [2.95, 6.07, 7.38], [0.51, 2.02, 7.29], [5.5, 0.1, 7.6], [5.5, 3.95, 7.6], [5.27, 6.06, 7.68], [2.81, 2.03, 7.69], [1.64, 4.44, 8.7], [1.64, 7.68, 8.7], [4.56, 3.64, 9.31], [4.56, 0.4, 9.31], [0.1, 6.06, 10.14], [2.28, 2.02, 10.21], [2.81, 0.01, 10.4], [2.81, 4.03, 10.4], [3.38, 6.06, 10.53], [5.62, 2.02, 10.71], [1.16, 4.47, 11.6], [1.16, 7.66, 11.6], [3.99, 3.61, 12.13], [3.99, 0.43, 12.13], [2.77, 6.06, 13.06], [0.56, 2.02, 13.12], [0.0, 0.0, 13.31], [0.0, 4.04, 13.31], [5.11, 6.06, 13.5], [2.9, 2.02, 13.57], [1.68, 4.47, 14.49], [1.68, 7.66, 14.49], [4.52, 3.61, 15.03], [4.52, 0.43, 15.03], [0.06, 6.06, 15.95], [2.27, 2.02, 16.02], [2.84, 0.0, 16.21], [2.84, 4.04, 16.21], [3.4, 6.06, 16.39], [5.61, 2.02, 16.46], [1.16, 4.47, 17.39], [1.16, 7.66, 17.39], [3.99, 3.61, 17.92], [3.99, 0.43, 17.92], [2.77, 6.06, 18.84], [0.56, 2.02, 18.91], [0.0, 0.0, 19.1], [0.0, 4.04, 19.1], [5.11, 6.06, 19.29], [2.9, 2.02, 19.35], [1.68, 4.47, 20.28], [1.68, 7.66, 20.28], [4.52, 3.62, 20.79], [4.52, 0.42, 20.79], [0.05, 6.06, 21.85], [2.36, 2.02, 21.86], [2.85, 8.06, 21.95], [2.85, 4.06, 21.95], [3.33, 6.06, 22.12], [5.64, 2.02, 22.19], [1.17, 4.31, 23.14], [1.17, 7.81, 23.14], [3.97, 3.74, 23.72], [3.97, 0.3, 23.72], [2.86, 6.06, 24.59], [0.34, 2.02, 24.55], [0.03, 8.02, 24.84], [0.03, 4.1, 24.84], [5.28, 6.06, 24.46], [2.68, 2.02, 24.75], [1.8, 4.18, 25.89], [1.8, 7.94, 25.89], [0.09, 2.02, 44.0], [1.16, 8.08, 44.56], [2.52, 8.08, 42.62], [3.89, 2.02, 42.57], [5.36, 2.02, 40.65], [1.08, 8.08, 40.68], [2.52, 8.08, 38.77], [3.89, 2.02, 38.77], [5.35, 2.02, 36.88], [1.06, 8.08, 36.88], [2.52, 8.08, 34.98], [3.89, 2.02, 34.98], [5.35, 2.02, 33.09], [1.06, 8.08, 33.09], [2.52, 8.08, 31.2], [3.89, 2.02, 31.19], [5.35, 2.02, 29.29], [1.04, 0.0, 29.3], [2.57, 8.02, 27.5], [3.92, 2.02, 27.39], [0.09, 6.06, 44.0], [1.16, 4.04, 44.56], [2.52, 4.04, 42.62], [3.89, 6.06, 42.57], [5.36, 6.06, 40.65], [1.08, 4.04, 40.68], [2.52, 4.04, 38.77], [3.89, 6.06, 38.77], [5.35, 6.06, 36.88], [1.06, 4.04, 36.88], [2.52, 4.04, 34.98], [3.89, 6.06, 34.98], [5.35, 6.06, 33.09], [1.06, 4.04, 33.09], [2.52, 4.04, 31.2], [3.89, 6.06, 31.2], [5.36, 6.06, 29.32], [1.04, 4.04, 29.31], [2.57, 4.1, 27.5], [3.98, 6.06, 27.42]], "largest_force_eV_per_A": 0.076}, "run_times": ["structure search with the learned potential PET-MAD and D3 (110 atoms): 206 s on 16 vCPUs (Intel Xeon).", "r²SCAN+rVV10 potentials and edges of a bulk crystal in our DFT code, 2 runs (2 to 20 atoms): 11 to 12 s each on 16 vCPUs (AMD EPYC).", "HSE06 band edges of a bulk crystal in our DFT code (20 atoms): 10 s on 60 vCPUs (AMD EPYC).", "HSE06 band edges of a bulk crystal in our DFT code (2 atoms): 4 s on 16 vCPUs (AMD EPYC).", "r²SCAN+rVV10 relaxation of a slab in our DFT code, 3 runs (40 to 110 atoms): 29 to 211 s each on 16 vCPUs (AMD EPYC).", "r²SCAN+rVV10 single point of a slab in our DFT code, 3 runs (40 to 110 atoms): 24 to 162 s each on 16 vCPUs (AMD EPYC)."]}